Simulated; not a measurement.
{"formula": "Ba13Y6F43", "space_group": "R3", "property": "Bader charges", "method": {"name": "r²SCAN, with Bader's analysis of the density", "program": "our DFT code", "known_error": "In our tests on over 100 crystals, our DFT code's and VASP's mean charges of an element differed by 0.01 e in the median, and by about 0.3 e at most, in perchlorates, where our DFT code's match a calculation with all the electrons."}, "notes": ["Sites are numbered by element in the order of the structure's list, and are given only where an element's atoms differ by 0.05 e or more.", "A Bader charge is not an oxidation state: in a salt it's usually smaller, and in an alloy it also counts how the atoms share the space.", "Our own script averages the atoms' charges, and gives any maximum of the density on a bond between two like atoms of a non-metal or metalloid to those atoms.", "Electrons between the atoms, as in an electride, count as an atom's unless the density has a maximum there."], "caution": "The crystal's structure or ground state is in some doubt; see the notes after the results.", "structure": {"cell": {"a": 18.339, "c": 10.446}, "sites": [["Ba", "3a", 0, 0, 0], ["Ba", "9b", 0.0334, 0.2669, 0.3689], ["Ba", "9b", 0.0707, 0.5649, 0.6825], ["Ba", "9b", 0.1003, 0.6988, 0.3369], ["Ba", "9b", 0.1715, 0.4013, 0.6856], ["Y", "9b", 0.0149, 0.1354, 0.6891], ["Y", "9b", 0.1447, 0.1285, 0.3455], ["F", "3a", 0, 0, 0.5942], ["F", "9b", 0.0113, 0.0968, 0.3075], ["F", "9b", 0.0173, 0.1426, 0.9168], ["F", "9b", 0.0288, 0.2653, 0.6192], ["F", "9b", 0.0391, 0.2834, 0.1141], ["F", "9b", 0.0722, 0.8932, 0.5204], ["F", "9b", 0.0793, 0.5722, 0.9378], ["F", "9b", 0.0819, 0.5558, 0.4289], ["F", "9b", 0.0895, 0.7066, 0.5894], ["F", "9b", 0.0931, 0.6959, 0.0836], ["F", "9b", 0.1035, 0.0912, 0.7698], ["F", "9b", 0.1355, 0.1182, 0.1224], ["F", "9b", 0.1733, 0.4128, 0.4312], ["F", "9b", 0.1791, 0.0774, 0.5228], ["F", "9b", 0.1899, 0.4137, 0.9411]], "relaxed_in": "r²SCAN", "starting_structure": "a guess, made by putting other elements into another crystal's structure, and relaxing or resizing it with learned potentials"}, "values": {"mean_charges_e": {"Ba": 1.69, "Y": 2.41, "F": -0.85}, "charges_of_unlike_sites_e": {"Ba1": 1.73, "Ba2": 1.71, "Ba3": 1.67, "Ba4": 1.71, "Ba5": 1.67}, "mean_basin_volumes_Å3": {"Ba": 23.9, "Y": 11.9, "F": 14.7}}, "ground_state": {"method": "r²SCAN", "program": "our DFT code", "energy_above_hull_meV_per_atom": 31, "magnetic_order": "none"}, "notes_on_the_results": {"notes": ["The remaining notes are on the crystal's structure and ground state.", "The ground state's Fermi level lies about 0.2 eV above a gap of about 7.0 eV, with 1 electron between them for every 62 atoms. A functional without exact exchange, or a high symmetry, can spread out a carrier that the real crystal traps."]}, "run_times": {"this_property": ["Our DFT code, r²SCAN single point with Bader charges (62 atoms, 112 k-points): 2.9 min on 16 vCPUs (Intel Xeon)."]}}